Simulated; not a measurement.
{"material": "Fddd RuAl₂(101) on Pnnm CaBr₂(100)", "family": "junctions of semiconductors and insulators", "design": {"substrate": "CaBr2", "film": "RuAl2", "fit": 1}, "method": "One abrupt interface between two stoichiometric slabs in vacuum, at 0 K, with the film strained to the substrate. Indices are on the axes of each space group's standard setting. Each crystal was relaxed beforehand in r²SCAN+rVV10 in VASP. The learned potential PET-MAD ranked its faces and endings, and with D3 chose the arrangement, and but for magnetic metals and some other magnets set the film's thinning and inner displacements and each slab's far face, which DFT holds as they are. r²SCAN+rVV10 in our DFT code (PAW, 480 eV, dipole correction) relaxed up to 6 Å on each side of the interface, and the same atoms of each slab alone, for up to three pairs of endings. The values are those of the pair with the highest work of separation less the cost of its two cuts, which is the potential's less what the bare slabs gain in DFT. Band edges are those of the unstrained bulk crystals in HSE06, plus any spin–orbit shift from r²SCAN in VASP, lined up by the atoms' potentials in each slab's middle, and followed to the interface along any field there.", "check_against_measurements": {"summary": "The valence offsets were compared with published measurements on 103 pairs, whatever face was measured, and the conduction offsets on 40, many of them derived from measured gaps. They were 0.91 and 0.93 eV off (root mean square). Half of the valence offsets were within 0.38 eV, but 19 missed by over 1 eV, and the worst by 3.9 eV. Sorted afterwards, those with a face that is said to be made neutral by a partly filled plane, or with a warning of a field, did no better than predicting no change, and those with a gap of over 6 eV were about 1.2 eV off. The work and the dipole are unchecked. About a fifth of the library was added after this comparison: most of its magnets, ordered alloys and semimetals, every crystal of over 24 atoms, and those with Pr, Nd or a noble gas.", "properties": {"valence offset": {"bar": "missed, with a mean error in a change of 0.92 eV, against a bar of 0.35 and 1.76 for predicting no change", "least_change_taken_as_resolved": "0.95 eV"}, "conduction offset": {"bar": "missed, with a mean error in a change of 0.70 eV, against a bar of 0.35 and 1.42 for predicting no change", "least_change_taken_as_resolved": "0.95 eV"}}}, "warnings": ["Nothing tests how far the two crystals would react in time, or whether this interface could be grown. Other faces, endings or oxygen contents can give very different values."], "caution": "Some of these results are doubtful; see the notes after them.", "substrate": {"formula": "CaBr2", "space_group": "Pnnm", "lattice_lengths_A": [6.596, 6.896, 4.333], "face": "(100)", "cells_in_the_ending": 1, "outer_planes_before_relaxing": "Br, Ca at 1.5 Å, Br at 3.0 Å", "on_the_relaxed_bare_face": "each element's outermost atom lies at a depth of 0.0 Å for Br and 1.7 Å for Ca", "hse06_gap_eV": 5.89, "r2scan_rvv10_gap_without_spin_orbit_coupling_eV": 5.06, "spin_orbit_coupling_included": true, "bare_ionisation_energy_eV": 8.55, "bare_electron_affinity_eV": 2.66}, "film": {"formula": "RuAl2", "space_group": "Fddd", "lattice_lengths_A": [4.699, 7.963, 8.772], "face": "(101)", "cells_in_the_ending": 1, "outer_planes_before_relaxing": "Ru₂Al₄, Ru₂Al₄ at 2.1 Å", "on_the_relaxed_bare_face": "each element's outermost atom lies at a depth of 0.0 Å for Al and 0.3 Å for Ru", "note": "The lattice lengths are the unstrained crystal's, and the bare levels the strained film's.", "hse06_gap_eV": 0.59, "r2scan_rvv10_gap_without_spin_orbit_coupling_eV": 0.18, "spin_orbit_coupling_included": true, "bare_ionisation_energy_eV": 4.58, "bare_electron_affinity_eV": 3.98}, "fit": "3 cells of RuAl₂(101) on 4 of CaBr₂(100), with [010] along [01-1], in 119.5 Å² and 270 atoms; the film is strained by +4.5% and −3.8% in the plane and +0.1% along its normal", "values": {"valence_offset_eV": 3.28, "conduction_offset_eV": -2.01, "work_of_separation_J_per_m2": 0.37, "shortest_distance_across_A": 2.55, "interface_dipole_eV": -0.69, "alignment": "straddling (type I), with the lower conduction edge in RuAl₂ and the higher valence edge in RuAl₂"}, "standard_errors": {}, "definitions": {"valence_offset_eV": "The film's valence edge less the substrate's.", "conduction_offset_eV": "The film's conduction edge less the substrate's.", "work_of_separation_J_per_m2": "The energy to part the interface into two relaxed slabs, with the film still strained.", "shortest_distance_across_A": "The shortest distance between an atom of the substrate and one of the film.", "interface_dipole_eV": "How far joining raises the film's levels against the substrate's, from where a common vacuum level puts them."}, "search": ["the learned potential PET-MAD, with D3's dispersion, relaxed 32 placings, and has a work of separation of 0.41 J/m² for this one", "CaBr₂ ends, before relaxing and in one cell of its face, in Br, Ca at 1.5 Å, Br at 3.0 Å", "RuAl₂ ends, before relaxing and in one cell of its face, in Ru₂Al₄, Ru₂Al₄ at 2.1 Å"], "other_endings": [], "bonding": "shortest distance across 2.55 Å (Al–Br, the film's atom first); contacts within 1.17 times their covalent radii and 0.7 Å of both atoms' shortest: Al–Br 2.5 per nm² at 2.55–2.75 Å, Ru–Br 2.5 per nm² at 2.64–3.02 Å, Ru–Ca 1.7 per nm² at 3.12–3.52 Å, Al–Ca 3.3 per nm² at 3.20–3.36 Å", "structure": {"cell_A": [[4.333, 6.896, 0.0], [-12.999, 6.896, 0.0], [0.0, 0.0, 56.0]], "symbols": "Br Ca Br Br Ca Br Br Ca Br Br Ca Br Br Ca Br Br Ca Br Br Ca Br Br Ca Br Br Ca Br Br Ca Br Br Ca Br Br Ca Br Br Ca Br Br Ca Br Br Ca Br Br Ca Br Br Ca Br Br Ca Br Br Ca Br Br Ca Br Br Ca Br Br Ca Br Br Ca Br Br Ca Br Ru Ru Al Al Al Al Ru Ru Al Al Al Al Ru Ru Al Al Al Al Ru Ru Al Al Al Al Ru Ru Al Al Al Al Ru Ru Al Al Al Al Ru Ru Al Al Al Al Ru Ru Al Al Al Al Ru Ru Al Al Al Al Ru Ru Al Al Al Al Ru Ru Al Al Al Al Ru Ru Al Al Al Al Ru Ru Al Al Al Al Ru Ru Al Al Al Al Ru Ru Al Al Al Al Ru Ru Al Al Al Al Ru Ru Al Al Al Al Ru Ru Al Al Al Al Ru Ru Al Al Al Al Ru Ru Al Al Al Al Ru Ru Al Al Al Al Ru Ru Al Al Al Al Ru Ru Al Al Al Al Ru Ru Al Al Al Al Ru Ru Al Al Al Al Ru Ru Al Al Al Al Ru Ru Al Al Al Al Ru Ru Al Al Al Al Ru Ru Al Al Al Al Ru Ru Al Al Al Al Ru Ru Al Al Al Al Ru Ru Al Al Al Al Ru Ru Al Al Al Al", "substrate_atoms": 72, "positions_from_the_learned_potential_A": [[-8.67, 9.79, 6.91], [-6.5, 10.27, 8.63], [-8.67, 11.37, 10.27], [-6.5, 7.84, 10.19], [-8.67, 6.87, 11.86], [-6.5, 12.59, 13.35], [-8.67, 9.14, 13.68], [-6.5, 10.34, 15.17], [-8.67, 11.54, 16.65], [-6.5, 8.1, 16.98], [-8.67, 6.9, 18.46], [-6.5, 12.59, 19.95], [-8.67, 9.14, 20.28], [-6.48, 10.35, 21.78], [-8.7, 11.8, 22.91], [-6.49, 8.26, 23.95], [-8.74, 6.98, 25.35], [-6.77, 11.52, 25.85], [-4.33, 9.79, 6.91], [-2.17, 10.27, 8.63], [-4.33, 11.37, 10.27], [-2.17, 7.84, 10.19], [-4.33, 6.87, 11.86], [-6.5, 5.7, 13.35], [-4.33, 9.14, 13.68], [-2.17, 10.34, 15.17], [-8.67, 4.65, 16.65], [-2.17, 8.1, 16.98], [-4.33, 6.9, 18.46], [-6.5, 5.7, 19.95], [-4.33, 9.14, 20.28], [-6.51, 3.48, 21.77], [-8.66, 4.88, 23.14], [-2.09, 8.4, 24.03], [-4.24, 6.82, 25.14], [-6.28, 4.95, 25.88], [-0.0, 2.9, 6.91], [-10.83, 10.27, 8.63], [-0.0, 4.47, 10.27], [-10.83, 7.84, 10.19], [-8.67, 13.76, 11.86], [2.17, 5.7, 13.35], [0.0, 2.25, 13.68], [2.17, 3.45, 15.17], [0.0, 4.65, 16.65], [-10.83, 8.1, 16.98], [0.0, 0.0, 18.46], [2.17, 5.7, 19.95], [0.0, 2.25, 20.28], [-10.85, 10.32, 21.74], [0.01, 4.98, 22.86], [-10.94, 8.19, 23.9], [4.21, 6.72, 25.15], [2.08, 4.65, 25.79], [-4.33, 2.9, 6.91], [-2.17, 3.38, 8.63], [-4.33, 4.47, 10.27], [2.16, 7.84, 10.19], [-0.0, 6.87, 11.86], [-2.17, 5.7, 13.35], [0.0, 9.14, 13.68], [-2.17, 3.45, 15.17], [-4.33, 4.65, 16.65], [-2.17, 1.2, 16.98], [0.0, 6.9, 18.46], [-2.17, 5.7, 19.95], [0.0, 9.14, 20.28], [-2.16, 3.45, 21.71], [-4.28, 4.92, 22.96], [-2.16, 1.42, 23.89], [0.07, 6.8, 25.11], [-1.96, 4.93, 25.83], [-8.35, 7.0, 48.7], [-9.46, 9.82, 48.76], [-7.01, 9.21, 49.03], [-10.85, 7.59, 49.09], [-5.34, 11.76, 48.95], [-8.03, 11.89, 48.93], [-7.15, 10.95, 46.73], [-12.54, 6.87, 46.84], [-10.04, 6.36, 46.84], [-9.69, 11.5, 46.92], [-8.52, 8.68, 46.78], [-11.08, 9.11, 46.85], [-10.24, 8.03, 44.7], [-6.97, 8.58, 44.76], [-8.81, 10.33, 44.73], [-8.41, 6.29, 44.82], [-7.31, 12.65, 44.74], [-5.51, 10.82, 44.8], [-9.02, 12.01, 42.66], [-10.08, 5.68, 42.72], [-11.93, 7.4, 42.66], [-7.17, 10.29, 42.74], [-10.44, 9.75, 42.67], [-8.64, 7.93, 42.71], [-7.81, 6.77, 40.59], [-8.88, 9.64, 40.65], [-6.4, 9.06, 40.58], [-10.3, 7.36, 40.66], [-4.91, 11.41, 40.6], [-7.44, 11.89, 40.64], [-6.61, 10.74, 38.51], [-12.01, 6.7, 38.57], [-9.53, 6.12, 38.51], [-9.1, 11.32, 38.59], [-8.04, 8.48, 38.53], [-10.58, 8.96, 38.56], [-9.75, 7.8, 36.44], [-6.48, 8.36, 36.5], [-8.33, 10.08, 36.44], [-7.9, 6.08, 36.52], [-6.84, 12.44, 36.46], [-5.04, 10.62, 36.49], [-8.55, 11.76, 34.37], [-9.61, 5.43, 34.43], [-11.46, 7.15, 34.36], [-6.7, 10.04, 34.44], [-9.97, 9.5, 34.38], [-8.18, 7.68, 34.42], [-7.33, 6.55, 32.33], [-8.38, 9.42, 32.39], [-5.91, 8.85, 32.31], [-9.82, 7.13, 32.37], [-4.44, 11.2, 32.29], [-6.98, 11.67, 32.33], [-6.08, 10.58, 30.2], [-11.48, 6.49, 30.31], [-8.94, 5.95, 30.22], [-8.58, 11.06, 30.22], [-7.54, 8.33, 30.25], [-10.11, 8.78, 30.29], [-9.15, 7.62, 28.3], [-10.26, 10.51, 28.34], [-7.81, 9.77, 27.96], [-11.61, 8.22, 28.03], [-6.14, 12.44, 28.14], [-8.93, 12.76, 28.3], [-4.02, 4.7, 48.7], [-5.13, 7.52, 48.76], [-2.68, 6.91, 49.03], [-6.52, 5.29, 49.09], [-1.01, 9.46, 48.95], [-3.69, 9.59, 48.93], [-2.81, 8.65, 46.73], [-8.21, 4.57, 46.84], [-5.71, 4.06, 46.84], [-5.36, 9.2, 46.92], [-4.18, 6.39, 46.78], [-6.74, 6.82, 46.85], [-5.91, 5.73, 44.7], [-2.64, 6.28, 44.76], [-4.48, 8.03, 44.73], [-4.07, 4.0, 44.82], [-2.97, 10.35, 44.74], [-1.18, 8.53, 44.8], [-4.68, 9.71, 42.66], [-5.74, 3.38, 42.72], [-7.6, 5.1, 42.66], [-2.83, 7.99, 42.74], [-6.11, 7.45, 42.67], [-4.31, 5.63, 42.71], [-3.48, 4.48, 40.59], [-4.54, 7.34, 40.65], [-2.07, 6.76, 40.58], [-5.97, 5.06, 40.66], [-0.57, 9.11, 40.6], [-3.11, 9.59, 40.64], [-2.28, 8.44, 38.51], [-7.68, 4.4, 38.57], [-5.2, 3.82, 38.51], [-4.76, 9.02, 38.59], [-3.71, 6.18, 38.53], [-6.24, 6.66, 38.56], [-5.41, 5.5, 36.44], [-2.14, 6.07, 36.5], [-4.0, 7.78, 36.44], [-3.56, 3.79, 36.52], [-2.5, 10.14, 36.46], [-0.71, 8.32, 36.49], [-4.21, 9.46, 34.37], [-5.28, 3.13, 34.43], [-7.13, 4.85, 34.36], [-2.36, 7.75, 34.44], [-5.64, 7.2, 34.38], [-3.84, 5.38, 34.42], [-2.99, 4.26, 32.32], [-4.05, 7.11, 32.39], [-1.57, 6.53, 32.28], [-5.48, 4.82, 32.38], [-0.1, 8.89, 32.3], [-2.63, 9.38, 32.36], [-1.75, 8.24, 30.25], [-7.14, 4.19, 30.33], [-4.62, 3.65, 30.23], [-4.27, 8.77, 30.34], [-3.22, 6.02, 30.22], [-5.76, 6.46, 30.33], [-4.85, 5.33, 28.34], [-5.92, 8.14, 28.4], [-3.4, 7.68, 28.11], [-7.31, 5.96, 28.15], [-1.88, 10.08, 28.2], [-4.52, 10.21, 28.24], [0.31, 2.4, 48.7], [-0.8, 5.22, 48.76], [1.66, 4.61, 49.03], [-2.19, 2.99, 49.09], [3.33, 7.16, 48.95], [0.64, 7.29, 48.93], [1.52, 6.35, 46.73], [-3.87, 2.27, 46.84], [-1.38, 1.77, 46.84], [-1.02, 6.91, 46.92], [0.15, 4.09, 46.78], [-2.41, 4.52, 46.85], [-1.58, 3.43, 44.7], [1.69, 3.98, 44.76], [-0.15, 5.73, 44.73], [0.26, 1.7, 44.82], [1.36, 8.06, 44.74], [3.16, 6.23, 44.8], [-0.35, 7.41, 42.66], [-1.41, 1.08, 42.72], [-3.27, 2.8, 42.66], [1.5, 5.7, 42.74], [-1.77, 5.15, 42.67], [0.02, 3.33, 42.71], [0.85, 2.18, 40.59], [-0.21, 5.04, 40.65], [2.27, 4.46, 40.58], [-1.63, 2.76, 40.66], [3.76, 6.82, 40.6], [1.22, 7.29, 40.64], [2.05, 6.14, 38.51], [-3.34, 2.1, 38.57], [-0.86, 1.52, 38.51], [-0.43, 6.72, 38.59], [0.63, 3.88, 38.53], [-1.91, 4.36, 38.56], [-1.08, 3.2, 36.44], [2.19, 3.77, 36.5], [0.34, 5.49, 36.44], [0.77, 1.49, 36.52], [1.83, 7.84, 36.46], [3.62, 6.02, 36.49], [0.12, 7.16, 34.37], [-0.94, 0.83, 34.43], [-2.8, 2.55, 34.36], [1.97, 5.45, 34.44], [-1.3, 4.91, 34.38], [0.49, 3.09, 34.42], [-11.66, 8.85, 32.32], [0.28, 4.81, 32.38], [-10.22, 11.15, 32.27], [-1.15, 2.52, 32.36], [-8.77, 13.52, 32.28], [1.7, 7.08, 32.36], [2.55, 5.98, 30.25], [-2.82, 1.9, 30.34], [-0.28, 1.34, 30.16], [0.07, 6.51, 30.29], [1.12, 3.72, 30.24], [-1.43, 4.18, 30.3], [-0.5, 3.04, 28.35], [-1.63, 5.87, 28.24], [0.91, 5.32, 28.09], [-3.02, 3.56, 28.17], [2.4, 7.88, 28.08], [-0.27, 8.0, 28.16]], "relaxed_positions_A": [[-8.67, 9.79, 6.91], [-6.5, 10.27, 8.63], [-8.67, 11.37, 10.27], [-6.5, 7.84, 10.19], [-8.67, 6.87, 11.86], [-6.5, 12.59, 13.35], [-8.67, 9.14, 13.68], [-6.5, 10.34, 15.17], [-8.67, 11.54, 16.65], [-6.5, 8.1, 16.98], [-8.67, 6.9, 18.46], [-6.5, 12.59, 19.95], [-8.67, 9.14, 20.28], [-6.47, 10.32, 21.79], [-8.68, 11.78, 22.91], [-6.45, 8.29, 23.96], [-8.71, 6.96, 25.3], [-6.61, 11.65, 25.8], [-4.33, 9.79, 6.91], [-2.17, 10.27, 8.63], [-4.33, 11.37, 10.27], [-2.17, 7.84, 10.19], [-4.33, 6.87, 11.86], [-6.5, 5.7, 13.35], [-4.33, 9.14, 13.68], [-2.17, 10.34, 15.17], [-8.67, 4.65, 16.65], [-2.17, 8.1, 16.98], [-4.33, 6.9, 18.46], [-6.5, 5.7, 19.95], [-4.33, 9.14, 20.28], [-6.51, 3.47, 21.78], [-8.66, 4.92, 23.03], [-2.15, 8.36, 23.96], [-4.24, 6.74, 25.17], [-6.38, 4.95, 25.82], [-0.0, 2.9, 6.91], [-10.83, 10.27, 8.63], [-0.0, 4.47, 10.27], [-10.83, 7.84, 10.19], [-8.67, 13.76, 11.86], [2.17, 5.7, 13.35], [0.0, 2.25, 13.68], [2.17, 3.45, 15.17], [0.0, 4.65, 16.65], [-10.83, 8.1, 16.98], [0.0, 0.0, 18.46], [2.17, 5.7, 19.95], [0.0, 2.25, 20.28], [-10.85, 10.31, 21.75], [-0.0, 5.0, 22.82], [-10.9, 8.24, 23.87], [4.26, 6.72, 25.09], [2.05, 4.79, 25.75], [-4.33, 2.9, 6.91], [-2.17, 3.38, 8.63], [-4.33, 4.47, 10.27], [2.16, 7.84, 10.19], [-0.0, 6.87, 11.86], [-2.17, 5.7, 13.35], [0.0, 9.14, 13.68], [-2.17, 3.45, 15.17], [-4.33, 4.65, 16.65], [-2.17, 1.2, 16.98], [0.0, 6.9, 18.46], [-2.17, 5.7, 19.95], [0.0, 9.14, 20.28], [-2.15, 3.45, 21.72], [-4.28, 4.9, 22.94], [-2.13, 1.46, 23.89], [0.05, 6.84, 25.07], [-1.92, 4.91, 25.83], [-8.37, 7.04, 48.75], [-9.48, 9.86, 48.8], [-7.03, 9.25, 49.08], [-10.87, 7.63, 49.13], [-5.36, 11.8, 48.99], [-8.04, 11.93, 48.98], [-7.16, 10.99, 46.78], [-12.56, 6.91, 46.89], [-10.06, 6.4, 46.88], [-9.71, 11.55, 46.96], [-8.53, 8.73, 46.83], [-11.09, 9.16, 46.89], [-10.26, 8.07, 44.75], [-6.99, 8.62, 44.8], [-8.83, 10.37, 44.78], [-8.43, 6.34, 44.86], [-7.32, 12.7, 44.79], [-5.53, 10.87, 44.85], [-9.03, 12.05, 42.7], [-10.1, 5.72, 42.76], [-11.95, 7.44, 42.7], [-7.18, 10.34, 42.78], [-10.46, 9.79, 42.72], [-8.66, 7.97, 42.75], [-7.83, 6.82, 40.63], [-8.9, 9.68, 40.69], [-6.42, 9.1, 40.63], [-10.32, 7.4, 40.71], [-4.92, 11.46, 40.65], [-7.46, 11.93, 40.68], [-6.63, 10.78, 38.56], [-12.03, 6.74, 38.62], [-9.55, 6.16, 38.55], [-9.12, 11.36, 38.63], [-8.06, 8.52, 38.57], [-10.59, 9.0, 38.61], [-9.77, 7.84, 36.49], [-6.5, 8.41, 36.54], [-8.35, 10.12, 36.48], [-7.92, 6.13, 36.56], [-6.86, 12.48, 36.5], [-5.06, 10.66, 36.53], [-8.57, 11.8, 34.41], [-9.63, 5.47, 34.47], [-11.48, 7.19, 34.41], [-6.72, 10.09, 34.49], [-9.99, 9.55, 34.43], [-8.19, 7.72, 34.46], [-7.34, 6.58, 32.36], [-8.41, 9.45, 32.4], [-5.92, 8.88, 32.35], [-9.84, 7.14, 32.41], [-4.45, 11.23, 32.33], [-7.0, 11.69, 32.37], [-6.1, 10.59, 30.23], [-11.51, 6.5, 30.33], [-8.97, 5.95, 30.25], [-8.6, 11.08, 30.28], [-7.54, 8.31, 30.31], [-10.13, 8.77, 30.33], [-9.15, 7.61, 28.33], [-10.26, 10.47, 28.42], [-7.82, 9.74, 28.06], [-11.6, 8.25, 28.07], [-6.2, 12.47, 28.19], [-8.96, 12.71, 28.32], [-4.04, 4.74, 48.75], [-5.15, 7.56, 48.8], [-2.69, 6.95, 49.08], [-6.54, 5.33, 49.13], [-1.02, 9.51, 48.99], [-3.71, 9.63, 48.98], [-2.83, 8.69, 46.78], [-8.22, 4.61, 46.89], [-5.73, 4.11, 46.88], [-5.37, 9.25, 46.96], [-4.2, 6.43, 46.83], [-6.76, 6.86, 46.89], [-5.93, 5.77, 44.75], [-2.66, 6.32, 44.8], [-4.5, 8.07, 44.78], [-4.09, 4.04, 44.86], [-2.99, 10.4, 44.79], [-1.19, 8.57, 44.85], [-4.7, 9.75, 42.7], [-5.76, 3.42, 42.76], [-7.62, 5.14, 42.7], [-2.85, 8.04, 42.78], [-6.12, 7.49, 42.72], [-4.33, 5.67, 42.75], [-3.5, 4.52, 40.63], [-4.56, 7.38, 40.69], [-2.08, 6.8, 40.63], [-5.98, 5.1, 40.71], [-0.59, 9.16, 40.65], [-3.13, 9.64, 40.68], [-2.3, 8.48, 38.56], [-7.7, 4.45, 38.62], [-5.22, 3.87, 38.55], [-4.78, 9.06, 38.63], [-3.72, 6.22, 38.57], [-6.26, 6.7, 38.61], [-5.43, 5.54, 36.49], [-2.16, 6.11, 36.54], [-4.02, 7.83, 36.48], [-3.58, 3.83, 36.56], [-2.52, 10.18, 36.5], [-0.73, 8.36, 36.53], [-4.23, 9.5, 34.41], [-5.29, 3.17, 34.47], [-7.15, 4.89, 34.41], [-2.38, 7.79, 34.49], [-5.66, 7.25, 34.43], [-3.86, 5.43, 34.46], [-3.01, 4.29, 32.35], [-4.08, 7.14, 32.4], [-1.6, 6.57, 32.33], [-5.5, 4.83, 32.42], [-0.11, 8.93, 32.34], [-2.66, 9.39, 32.39], [-1.77, 8.25, 30.24], [-7.17, 4.19, 30.36], [-4.64, 3.66, 30.26], [-4.29, 8.76, 30.37], [-3.23, 6.01, 30.25], [-5.78, 6.44, 30.36], [-4.85, 5.33, 28.34], [-5.93, 8.11, 28.44], [-3.42, 7.63, 28.14], [-7.31, 5.97, 28.19], [-1.91, 10.08, 28.26], [-4.56, 10.19, 28.29], [0.29, 2.44, 48.75], [-0.81, 5.27, 48.8], [1.64, 4.65, 49.08], [-2.21, 3.03, 49.13], [3.31, 7.21, 48.99], [0.62, 7.33, 48.98], [1.5, 6.39, 46.78], [-3.89, 2.31, 46.89], [-1.4, 1.81, 46.88], [-1.04, 6.95, 46.96], [0.13, 4.13, 46.83], [-2.43, 4.56, 46.89], [-1.6, 3.47, 44.75], [1.67, 4.03, 44.8], [-0.17, 5.77, 44.78], [0.24, 1.74, 44.86], [1.34, 8.1, 44.79], [3.14, 6.27, 44.85], [-0.37, 7.45, 42.7], [-1.43, 1.12, 42.76], [-3.28, 2.84, 42.7], [1.48, 5.74, 42.78], [-1.79, 5.2, 42.72], [0.0, 3.38, 42.75], [0.83, 2.22, 40.63], [-0.23, 5.08, 40.69], [2.25, 4.5, 40.63], [-1.65, 2.8, 40.71], [3.74, 6.86, 40.65], [1.2, 7.34, 40.68], [2.03, 6.18, 38.56], [-3.36, 2.15, 38.62], [-0.88, 1.57, 38.55], [-0.45, 6.76, 38.63], [0.61, 3.92, 38.57], [-1.93, 4.4, 38.61], [-1.1, 3.24, 36.49], [2.17, 3.81, 36.54], [0.32, 5.53, 36.48], [0.75, 1.53, 36.56], [1.81, 7.88, 36.5], [3.61, 6.06, 36.53], [0.1, 7.21, 34.41], [-0.96, 0.87, 34.47], [-2.82, 2.59, 34.41], [1.95, 5.49, 34.49], [-1.32, 4.95, 34.43], [0.47, 3.13, 34.46], [-11.67, 8.88, 32.36], [0.26, 4.86, 32.41], [-10.23, 11.19, 32.33], [-1.16, 2.53, 32.41], [-8.77, 13.55, 32.33], [1.68, 7.1, 32.41], [2.54, 6.0, 30.26], [-2.83, 1.91, 30.38], [-0.28, 1.37, 30.21], [0.06, 6.52, 30.34], [1.12, 3.74, 30.3], [-1.42, 4.19, 30.37], [-0.47, 3.07, 28.41], [-1.61, 5.87, 28.27], [0.93, 5.3, 28.14], [-2.99, 3.59, 28.24], [2.44, 7.92, 28.13], [-0.23, 7.98, 28.21]], "largest_force_eV_per_A": 0.045}, "notes_on_the_results": {"warnings": ["The slab of RuAl₂ carries a field, by which its levels are put 0.13 eV lower at the interface than in its middle. The values are less sure for that.", "Alone, the slab of RuAl₂ has states deep in its gap, as a face that isn't fully reconstructed does. Its bare levels, the dipole and the work may therefore be far from a real surface's, and so may the line-up where the crystals hardly bond.", "The joined cell has next to no gap in r²SCAN, so the offsets depend on how the states there are filled.", "The joined cell has rearranged, moving an atom of Br in CaBr₂ by 1.2 Å, and another search could end elsewhere."]}, "run_times": ["structure search with the learned potential PET-MAD and D3 (270 atoms): 422 s on 16 vCPUs (AMD EPYC).", "r²SCAN+rVV10 potentials and edges of a bulk crystal in our DFT code, 2 runs (6 atoms): 4 to 6 s each on 16 vCPUs (AMD EPYC).", "HSE06 band edges of a bulk crystal in our DFT code, 2 runs (6 atoms): 7 to 12 s each on 16 vCPUs (AMD EPYC, Intel Xeon).", "r²SCAN+rVV10 relaxation of a slab in our DFT code, 3 runs (72 to 270 atoms): 49 to 1,217 s each on 16 vCPUs (Intel Xeon).", "r²SCAN+rVV10 single point of a slab in our DFT code (270 atoms): 892 s on 60 vCPUs (Intel Xeon).", "r²SCAN+rVV10 single point of a slab in our DFT code, 2 runs (72 to 198 atoms): 91 to 194 s each on 16 vCPUs (Intel Xeon)."]}